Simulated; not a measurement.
{"subject": "The ideal tensile strength of the Σ5 (310)[001] symmetric tilt boundary of Cu (fcc), with Mg in place of Cu", "series": ["Tensile strength of the Σ5 (310)[001] symmetric tilt boundary of Cu (fcc) with guests, at 4.9 atoms per nm²", "Tensile strength of grain boundaries of Cu (fcc) with Mg"], "method": "Plane-wave PAW DFT in VASP 6.6.1 (our patched build, which its runs name), at 0 K, without vibrations or spin–orbit coupling. A periodic bicrystal is stretched along its boundaries' normal, with its width held at the bulk's and no shear strain, and its atoms are relaxed at each step. The strength is the highest normal stress on that path. r²SCAN, PBEsol and RPBE each have a path of their own, on their own lattice and with their own random shaking. The cell is too small for a crack or a dislocation to start locally, so this is an ideal strength, far above a real one. The cell has 40 sites, is 3.6 Å across at its narrowest, and has two equivalent boundaries about 12 Å apart. Their starting form was proposed by a search on potentials, relaxed by DFT in our DFT code, and scaled to VASP's lattice. Strains count from that clean cell's height. Each boundary has one Mg atom for every 0.20 nm², started at the site that was lowest for it in a wider cell, though another may be lower at this coverage. Whether so much would gather there isn't tested. A large guest's path starts compressed, and that of a small one on a site may start stretched. The clean boundary is pulled in the same cell, which may be wider than its smallest repeat, and so weaker. The steps are of 3% strain, until the stress has fallen by a fifth, or for three steps after its highest. A bicrystal goes on past such a fall while it has slid more than it has opened, and for up to six steps after its highest while its stress is rising again. Two more, of 1.5% and 0.75%, then start from the highest point so far, and from any earlier peak that it fell a fifth from. Each step's start is shaken by 0.02 Å, and relaxed without symmetry, by an optimiser of ours, to 0.008 eV/Å, or until its stress is 30% under the highest. So a stress that is marked as not fully relaxed shows only where we stopped, and might have fallen to nothing. No test for saddles follows, and the highest point usually lies slightly past an instability. The datasets are Cu and Mg, the cutoff is 450 eV, and the Gaussian smearing is 0.15 eV. The bicrystal's mesh is 8×5×1. Stresses are corrected for the basis's own (Pulay) stress, which was found from the bulk's energies, and is +0.9 GPa in r²SCAN. The k-points that are listed for the lattice's runs are counted before the crystal's symmetry reduced them. The paths have no spin.", "known_errors": "In our tests, other shaking and a finer k-mesh changed 15 strengths of six boundaries by a median 2%, but one by over 10% (Cu with Bi), and moved Cu's stresses before the peak by up to 9% of its strength, and Al's by about 5%. Merely rerunning an Ir boundary that rearranges changed its strength by up to 12%. Doubling the cell's narrow side lowered the strength of Mo's Σ5 (310) by 11%, and made the Σ3 (111) of Mo and W give way sooner too, but didn't change that of NiAl's Σ5 (310). A second code, our DFT code, with the unstretched cell's height and shear relaxed, gave seven r²SCAN strengths from 5% lower to 0.5% higher. ", "lab_check": "This sort passed its lab check, of the sign of a guest's effect in metals, but with no margin. By the median of two or three boundaries, r²SCAN had the right sign for 36 of 37 pairs of guest and metal that mechanical tests find embrittled, and for 4 of 6 that they find strengthened. Three of those six changes are within 2% of zero, and it wrongly has Th weaken Ir by about 30%. Two more pairs had too few values. Most of the measurements are loose, and the strengths' sizes are unchecked.", "the_clean_boundary": {"strain_percent_and_stress_GPa": {"r²SCAN": [[0.0, 1.0], [3.0, 5.9], [6.0, 10.0], [9.0, 12.5], [12.0, 15.1], [15.0, 17.3], [15.75, 17.5], [16.5, 10.7, "not fully relaxed"], [18.0, 11.9, "not fully relaxed"], [21.0, 11.5, "not fully relaxed"], [24.0, 10.8, "not fully relaxed"]], "PBEsol": [[0.0, 0.9], [3.0, 6.2], [6.0, 10.4], [9.0, 13.7], [12.0, 16.0], [15.0, 18.0], [16.5, 18.6], [17.25, 11.4, "not fully relaxed"], [18.0, 12.5, "not fully relaxed"]], "RPBE": [[0.0, 0.6], [3.0, 4.5], [6.0, 7.5], [9.0, 9.6], [12.0, 11.4], [15.0, 12.7], [15.75, 12.6], [16.5, 8.4, "not fully relaxed"], [18.0, 8.3, "not fully relaxed"]]}, "strength_GPa": {"r²SCAN": 17.5, "PBEsol": 18.6, "RPBE": 12.7}, "r²SCAN_at_the_highest_stress": {"mean_sideways_stress_GPa": 12.2, "shear_stress_on_the_plane_GPa": 0.0}, "r²SCAN_structures": {"most_stretched_bond": {"atoms": "Cu–Cu", "length_A": {"at_0_percent": 2.89, "at_the_highest_stress": 4.15}, "its_nearer_atom_from_a_boundary_A": 0.0}, "roomiest_hole": {"at_0_percent": {"radius_to_the_nearest_nucleus_A": 2.0, "that_atom's_first_distance_from_a_boundary_A": 2}, "at_the_highest_stress": {"radius_to_the_nearest_nucleus_A": 2.2, "that_atom's_first_distance_from_a_boundary_A": 1}, "at_24_percent_not_fully_relaxed": {"radius_to_the_nearest_nucleus_A": 3.0, "that_atom's_first_distance_from_a_boundary_A": 2}}, "largest_sideways_slip_between_neighbours_A": {"at_the_highest_stress": 0.2, "at_24_percent_not_fully_relaxed": 2.2}}}, "the_boundary_with_Mg": {"strain_percent_and_stress_GPa": {"r²SCAN": [[0.0, -2.2], [3.0, 3.2], [6.0, 7.3], [9.0, 11.0], [12.0, 13.7], [15.0, 15.3], [18.0, 15.8], [18.75, 15.8], [19.5, 11.1, "not fully relaxed"], [21.0, 10.8, "not fully relaxed"], [24.0, 11.0, "not fully relaxed"], [27.0, 10.8, "not fully relaxed"]], "PBEsol": [[0.0, -2.3], [3.0, 3.2], [6.0, 7.5], [9.0, 11.3], [12.0, 14.1], [15.0, 15.7], [18.0, 16.2], [18.75, 16.2], [19.5, 16.2], [21.0, 11.3, "not fully relaxed"], [24.0, 11.4, "not fully relaxed"], [27.0, 11.1, "not fully relaxed"]], "RPBE": [[0.0, -1.7], [3.0, 2.5], [6.0, 5.7], [9.0, 8.5], [12.0, 10.7], [15.0, 12.0], [18.0, 12.4], [18.75, 12.4], [19.5, 12.3], [21.0, 8.7, "not fully relaxed"], [24.0, 8.3, "not fully relaxed"], [27.0, 8.6, "not fully relaxed"]]}, "strength_GPa": {"r²SCAN": 15.8, "PBEsol": 16.2, "RPBE": 12.4}, "r²SCAN_at_the_highest_stress": {"mean_sideways_stress_GPa": 10.2, "shear_stress_on_the_plane_GPa": 0.0}, "r²SCAN_structures": {"most_stretched_bond": {"atoms": "Cu–Cu", "length_A": {"at_0_percent": 2.4, "at_the_highest_stress": 3.49}, "its_nearer_atom_from_a_boundary_A": 1.2}, "roomiest_hole": {"at_0_percent": {"radius_to_the_nearest_nucleus_A": 2.0, "that_atom's_first_distance_from_a_boundary_A": 2}, "at_the_highest_stress": {"radius_to_the_nearest_nucleus_A": 2.1, "that_atom's_first_distance_from_a_boundary_A": 0}, "at_27_percent_not_fully_relaxed": {"radius_to_the_nearest_nucleus_A": 3.3, "that_atom's_first_distance_from_a_boundary_A": 0}}, "largest_sideways_slip_between_neighbours_A": {"at_the_highest_stress": 0.4, "at_27_percent_not_fully_relaxed": 3.2}}}, "result": {"strength_GPa": {"r²SCAN": 15.8, "PBEsol": 16.2, "RPBE": 12.4}, "change_from_the_clean_boundary_percent": {"r²SCAN": -9.5, "PBEsol": -12.6, "RPBE": -2.8}, "agreement": "The methods span 24% of the highest strength. In PBEsol it's weaker than the clean boundary. In r²SCAN and RPBE it's within 10% of the clean boundary, which is too close to tell."}, "structure": {"about": "The bicrystal at its highest stress, relaxed in r²SCAN, in Cartesian Å. Its boundaries began near 0.5 and 0.0 of its height.", "cell": [[3.583, 0.0, 0.0], [0.0, 5.665, 0.0], [0.0, 0.0, 27.511]], "atoms": ["Cu 0.89 1.22 0.00", "Cu 0.89 3.01 1.75", "Cu 2.68 1.29 2.12", "Cu 0.89 5.30 2.80", "Cu 2.68 3.61 3.49", "Cu 0.89 1.89 4.08", "Cu 2.68 0.23 4.68", "Cu 0.89 4.21 5.31", "Cu 2.68 2.52 5.95", "Cu 0.89 0.83 6.57", "Cu 2.68 4.82 7.19", "Cu 0.89 3.13 7.81", "Cu 2.68 1.44 8.45", "Cu 0.89 5.42 9.08", "Cu 2.69 3.76 9.68", "Cu 0.89 2.05 10.28", "Cu 2.69 0.35 10.97", "Cu 0.90 4.36 11.64", "Cu 2.69 2.64 12.02", "Cu 2.69 4.45 13.75", "Cu 2.69 2.65 15.50", "Cu 0.90 4.37 15.87", "Cu 2.69 0.36 16.54", "Cu 0.90 2.06 17.24", "Cu 2.69 3.77 17.83", "Cu 0.90 5.44 18.44", "Cu 2.69 1.46 19.07", "Cu 0.89 3.15 19.71", "Cu 2.68 4.83 20.32", "Cu 0.89 0.85 20.95", "Cu 2.68 2.53 21.56", "Cu 0.89 4.22 22.20", "Cu 2.68 0.24 22.83", "Cu 0.89 1.91 23.44", "Cu 2.68 3.62 24.03", "Cu 0.89 5.32 24.72", "Cu 2.68 1.30 25.40", "Cu 0.89 3.02 25.77", "Mg 0.90 1.07 13.77", "Mg 2.68 4.60 0.01"]}, "run_times": ["r²SCAN stresses of the perfect crystal, for its lattice, in VASP (1 atoms): 138 s on 16 vCPUs (AMD EPYC).", "PBEsol stresses of the perfect crystal, for its lattice, in VASP (1 atoms): 50 s on 16 vCPUs (AMD EPYC).", "RPBE stresses of the perfect crystal, for its lattice, in VASP (1 atoms): 86 s on 16 vCPUs (AMD EPYC).", "r²SCAN relaxation in VASP, 23 runs (40 atoms): 807 to 6,742 s each on 32 vCPUs (AMD EPYC, Intel Xeon).", "PBEsol relaxation in VASP, 21 runs (40 atoms): 345 to 6,182 s each on 32 vCPUs (AMD EPYC, Intel Xeon).", "RPBE relaxation in VASP, 21 runs (40 atoms): 466 to 2,556 s each on 32 vCPUs (AMD EPYC, Intel Xeon)."]}